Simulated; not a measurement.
{"property": "cleavage", "host": "Ge", "host_structure": "diamond-cubic", "plane": "(1 1 0)", "series": ["The cleavage of diamond-cubic Ge", "The cleavage of diamond-cubic crystals on (1 1 0)"], "definition": "The work of separation is the energy to part the crystal at a cut, per unit area, and so is the sum of the two new faces' energies. The rigid one moves the two sides apart with no atom relaxed, and the traction is its slope with the opening. The cut is the one with the lowest relaxed work that was found in the plane's own cell, and the lowest work also counts any wider cell that was searched. Griffith's toughness is the stress intensity at which a sharp mode-I crack on this plane releases the lowest work, by anisotropic elasticity in plane strain. It is given as a range over the directions of the crack's front. It leaves out lattice trapping and plastic flow, so a ductile metal's real toughness is far higher. The z axis is the plane's normal, so a slab's upper face is (1 1 0).", "method": "r²SCAN in VASP 6.6.1 (a patched build), on 18 atoms that are 18.1 Å thick, in a cell of 4.02 × 5.68 Å, with about 12.5 Å of vacuum once they're apart. The learned potential PET-MAD ranked 2 cuts of the plane's own cell, and searched the lowest for other forms, in 64 relaxations from shakes and bursts of heat. It searched 3 doubled cells and the 2×2 one likewise, for reconstructions and stepped cuts, in 4286 more. r²SCAN then relaxed the starts that are listed, and every value and structure here is DFT's. No atom was added or removed, and a reconstruction of a longer period would be missed. Proposed forms in which a layer peels off, or a whole dense plane of a clean face slides onto other sites, were left out, since in a metastable crystal they begin another phase. The slab's middle, with 6 of its atoms, was held as in the crystal. The rest was relaxed on 20 k-points, and the energy is on 64 k-points, with Gaussian smearing of 0.1 eV and, where its faces differ, a dipole correction. A relaxation had that only if the slab has a gap and its two vacuum levels differ by over 1 eV. The closed cell has the same points in the plane, and its cut was opened by lengthening its third vector, with fewer points along that as it opens. All values are from plane waves to 600 eV and the PAW dataset Ge_d_GW. Stresses were corrected for the basis's Pulay stress. Moments, parallel on each face, were tried on the atoms that lose bonds, in the rigid cut and in any low slab with a gap under 0.6 eV. A magnetic state is given if it's over 4 meV lower, so where moments are just setting in, a traction can be too high by a few per cent of the peak. PBEsol and r²SCAN+rVV10 repeated the key energies, and the traction at r²SCAN's peak, as single points on its structures, strained to their own lattices, but for r²SCAN+rVV10, which is on r²SCAN's. HSE06 repeated the relaxed work on the unstrained structures and 12 k-points, with r²SCAN's change to the finer mesh added. The other functionals had the starting moments of r²SCAN's magnetic states, and tried no others. Bader's charges are from critic2. In Si's buckled faces they make the raised atoms positive, though those are usually held to take the electrons, so they aren't a measure of how the dangling bonds are filled. Neighbours are listed out to 3.00 Å, or to 1.22 times the nearest one's distance if that is more, and gaps are those on the k-mesh. There is no spin–orbit coupling, zero-point motion or temperature.", "known_errors": "On the cases calculated so far, the main method missed its check against published measurements, most of them taken from abstracts or at second hand: Griffith's toughness was off by 31% (0.18 MPa√m) at the median of 37 measured planes of brittle crystals, and too low in 25, and the order was right in 92% of the pairs whose measurements differ by over 30%. The plane of lowest toughness was one that is seen to cleave most readily in 36 of 47 crystals. In a sample of planes, a finer k-mesh or a thicker slab moved the work by under 1%, but by 3% where a face reconstructs deeply. Single points in a second code, our DFT code, on the same structures gave most works within 2%, and all within about 4%. With dispersion a slab still attracts its images: twice the vacuum raised such functionals' works by up to 0.013 J/m², which is 3% of a layered crystal's. A harder search of the wider cells was then added wherever a wider form competes, except in metallic elements, but such a plane may have a still lower one. The traction is that of the cut of the lowest rigid work, and on the learned potential another cut's peak is over 10% lower in 4% of planes.", "doubts": ["Some of these results are doubtful; see the notes after them."], "rigid_work_of_separation_J_per_m2": {"r2SCAN": 2.94, "PBEsol": 2.89, "r2SCAN+rVV10": 3.22}, "relaxed_work_of_separation_J_per_m2": {"r2SCAN": 2.42, "PBEsol": 2.23, "r2SCAN+rVV10": 2.69, "HSE06": 2.39}, "agreement_on_the_lowest_work": "The methods span 0.46 J/m², or 19% of their mean size.", "peak_traction_GPa": {"r2SCAN": 19.2, "PBEsol": 18.0, "r2SCAN+rVV10": 19.7}, "agreement_on_the_traction": "The methods span 1.7 GPa, or 9% of their mean size.", "opening_at_the_peak_r2SCAN_ang": 0.73, "Griffith_toughness_r2SCAN_MPa_sqrt_m": [0.55, 0.59], "stiffness_along_the_normal_r2SCAN_GPa": 151, "cut": {"bonds_broken_in_the_cell": "2 Ge–Ge of 2.46 Å", "outermost_atoms": "2 Ge on both faces", "gap_between_its_atomic_planes_ang": 2.01, "bonds_broken_per_nm2": 8.8, "rigid_work_per_broken_bond_r2SCAN_eV": 2.1}, "perfect_crystal_r2SCAN": {"space_group": "Fd-3m (227)", "conventional_cell_to_which_the_indices_refer": {"a_ang": 5.681}, "gap_eV": 0.31, "atoms": [{"element": "Ge", "neighbours_ang": "4 Ge at 2.460", "bader_charge_e": 0.0}]}, "rigid_opening_r2SCAN": {"columns": ["opening_ang", "energy_J_per_m2", "traction_GPa", "gap_eV", "largest_moment_muB"], "rows": ["0 | 0.0 | 0.05 | 0.31 | –", "0.15 | 0.073 | 8.87 | 0.21 | –", "0.3 | 0.254 | 14.5 | 0.11 | –", "0.45 | 0.5 | 17.7 | 0.0 | –", "0.6 | 0.778 | 18.9 | 0.02 | –", "0.73 | 1.028 | 19.2 | 0.0 | –", "0.8 | 1.163 | 19.0 | 0.0 | –", "1.05 | 1.622 | 17.3 | 0.0 | –", "1.4 | 2.164 | 13.4 | 0.0 | –", "1.9 | 2.634 | 5.57 | 0.0 | 0.23", "2.6 | 2.853 | 1.44 | 0.0 | 0.28", "3.6 | 2.926 | 0.26 | 0.0 | 0.3", "apart | 2.944 | – | 0.0 | 0.3"]}, "starts_on_the_coarser_mesh_r2SCAN": [{"start": "the rigid cut", "work_J_per_m2": 3.06}, {"start": "the rigid cut", "cut": {"bonds_broken_in_the_cell": "4 Ge–Ge of 2.46 Å", "outermost_atoms": "1 Ge on both faces", "shape": "it shares one atomic plane's atoms between the sides"}, "work_J_per_m2": 3.09}, {"start": "the potential's lowest", "work_J_per_m2": 2.42, "ended": "as the one given"}, {"start": "a trial of moments", "work_J_per_m2": 2.92}, {"start": "a shake of the best", "work_J_per_m2": 2.42}, {"start": "the potential's lowest", "cells": 4, "cut": "another, which is stepped", "work_J_per_m2": 2.5}, {"start": "the potential's lowest", "cells": 2, "work_J_per_m2": 2.42}, {"start": "the potential's lowest", "cells": 4, "cut": "another, which is stepped", "work_J_per_m2": 2.44}], "relaxed_slab_r2SCAN": {"slab_gap_eV": 0.0, "work_function_eV": 4.76, "outermost_atoms_of_either_face": [{"element": "Ge", "depth_ang": 0.0, "moved_outwards_ang": 0.32, "moved_sideways_ang": 0.25, "neighbours_ang": "2 Ge at 2.474, 1 Ge at 2.536", "bader_charge_e": 0.03}, {"element": "Ge", "depth_ang": 0.77, "moved_outwards_ang": -0.45, "moved_sideways_ang": 0.45, "neighbours_ang": "1 Ge at 2.428, 2 Ge at 2.474", "bader_charge_e": 0.0}, {"element": "Ge", "depth_ang": 2.26, "moved_outwards_ang": 0.07, "moved_sideways_ang": 0.02, "neighbours_ang": "3 Ge at 2.471, 1 Ge at 2.536", "bader_charge_e": 0.0}, {"element": "Ge", "depth_ang": 2.32, "moved_outwards_ang": 0.01, "moved_sideways_ang": 0.0, "neighbours_ang": "1 Ge at 2.428, 2 Ge at 2.471, 1 Ge at 2.482", "bader_charge_e": -0.03}], "structure": {"cell_ang": [[4.017, 0.0, 0.0], [0.0, 5.681, 0.0], [0.0, 0.0, 28.6]], "atoms_ang": ["Ge 4.016 6.133 6.704", "Ge 2.007 1.672 5.929", "Ge 6.024 8.504 8.189", "Ge 4.016 4.261 8.249", "Ge 8.033 11.377 10.273", "Ge 6.024 7.128 10.242", "Ge 10.041 14.202 12.275", "Ge 8.033 9.942 12.275", "Ge 12.050 17.043 14.283", "Ge 10.041 12.782 14.283", "Ge 14.058 19.883 16.292", "Ge 12.050 15.623 16.292", "Ge 16.067 22.697 18.325", "Ge 14.058 18.447 18.294", "Ge 18.075 25.564 20.318", "Ge 16.067 21.321 20.378", "Ge 20.084 28.153 22.638", "Ge 18.075 23.691 21.863"]}}, "notes_on_the_results": {"doubts": ["From either of two starts, a single point for PBEsol's value kept under half the moments of the state that it repeats, so it may be another magnetic state's.", "Even in the plane's own cell, the clean faces are a reconstruction that the search found, and which may need heat to form. Relaxed as they were cut, their work without spin is 0.65 J/m², or 27%, higher."]}, "run_times": ["r²SCAN relaxation of the crystal, in VASP (2 atoms): 154 s on 16 vCPUs (AMD EPYC).", "a search of cuts and their faces on the learned potential PET-MAD (18 atoms): 114 s on 16 vCPUs (Intel Xeon).", "r²SCAN relaxation of a slab, in VASP, 4 runs (18 atoms): 1,024 to 3,741 s each on 16 vCPUs (AMD EPYC).", "r²SCAN trial of moments, in VASP, 3 runs (18 atoms): 589 to 2,093 s each on 16 vCPUs (AMD EPYC).", "r²SCAN relaxation of a slab, from a shake, in VASP (18 atoms): 1,935 s on 16 vCPUs (AMD EPYC).", "r²SCAN single point of a slab, in VASP, 5 runs (18 atoms): 136 to 2,090 s each on 16 vCPUs (AMD EPYC, Intel Xeon).", "r²SCAN single point of the closed cell, in VASP, 2 runs (18 atoms): 253 to 507 s each on 16 vCPUs (AMD EPYC).", "r²SCAN single point of a partly opened cut, in VASP, 11 runs (18 atoms): 1,309 to 10,215 s each on 16 vCPUs (AMD EPYC).", "PBEsol relaxation of the crystal, in VASP (2 atoms): 26 s on 16 vCPUs (AMD EPYC).", "PBEsol single point of the closed cell, in VASP (18 atoms): 273 s on 16 vCPUs (AMD EPYC).", "PBEsol single point of a slab, in VASP, 3 runs (18 atoms): 381 to 1,263 s each on 16 vCPUs (AMD EPYC).", "PBEsol single point of a partly opened cut, in VASP (18 atoms): 404 s on 16 vCPUs (AMD EPYC).", "r²SCAN+rVV10 single point of the closed cell, in VASP (18 atoms): 546 s on 16 vCPUs (AMD EPYC).", "r²SCAN+rVV10 single point of a slab, in VASP, 2 runs (18 atoms): 788 to 1,891 s each on 16 vCPUs (AMD EPYC).", "r²SCAN+rVV10 single point of a partly opened cut, in VASP (18 atoms): 1,119 s on 16 vCPUs (AMD EPYC).", "HSE06 single point of the closed cell, in VASP (18 atoms): 2,890 s on 32 vCPUs (AMD EPYC).", "HSE06 single point of a slab, in VASP (18 atoms): 3,280 s on 32 vCPUs (AMD EPYC).", "a search of faces in a wider cell on the learned potential PET-MAD, 8 runs (36 to 72 atoms): 708 to 5,041 s each on 16 vCPUs (AMD EPYC, Intel Xeon).", "r²SCAN relaxation of a slab, in VASP, 6 runs (36 to 72 atoms): 741 to 18,584 s each on 32 vCPUs (AMD EPYC, Intel Xeon).", "r²SCAN trial of moments, in VASP, 5 runs (36 to 72 atoms): 1,875 to 16,810 s each on 32 vCPUs (AMD EPYC, Intel Xeon).", "r²SCAN phonons and stiffness of the unstrained crystal, in VASP (32 atoms): 3,230 s on 32 vCPUs (AMD EPYC)."]}